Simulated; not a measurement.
{"series": "Grain boundaries in C (diamond): symmetric tilt about [-111]", "what_changes": "the tilt angle, which is 0° on (110)", "about": "These values are gathered from the members' own records, and the series may have further members that aren't given here. A pair of members is compared in the methods that have both. The methods disagree on it if two put it in opposite orders, each by more than any stated margin, and it's otherwise too close to tell if one is within that margin. Signs are counted likewise. A percentage is null where the mean size is within the margin. Agreement between methods doesn't show that they're right.", "quantities": [{"quantity": "the boundary's energy, in J/m²", "methods_and_checks": ["DFT at 0 K in the DFT code, on the lowest form that a search with potentials found, but for any that was set aside. r²SCAN relaxed it, and HSE06 and PBEsol are single points, scaled to their own bulk volumes. The parted faces keep the boundary's repeat, or a small multiple of it, with no larger reconstruction, and may keep part of the boundary. A larger repeat or a further search may find a weaker cut. Our energies of semiconductors' boundaries have no lab check, as we found no usable measurement in Si or Ge."], "members": [{"member": "27.8°, Σ13 (431)[-111] symmetric tilt boundary", "r²SCAN": 3.504, "HSE06": 3.564, "PBEsol": 3.359}, {"member": "38.2°, Σ7 (321)[-111] symmetric tilt boundary", "r²SCAN": 4.156, "HSE06": 4.235, "PBEsol": 3.986}], "agreement": {"margin": 0.02, "all methods": {"on_each_member's_sign": {"agree": 2, "disagree": 0}, "on_each_pair's_order": {"agree": 1, "disagree": 0}}, "HSE06 against r²SCAN": {"on_each_member's_sign": {"agree": 2, "disagree": 0}, "on_each_pair's_order": {"agree": 1, "disagree": 0}, "mean_difference": 0.0695, "mean_absolute_difference_as_percent_of_the_mean_size": 1.8, "mean_absolute_difference_in_changes_between_members_as_percent_of_their_mean_size": 2.9}, "PBEsol against r²SCAN": {"on_each_member's_sign": {"agree": 2, "disagree": 0}, "on_each_pair's_order": {"agree": 1, "disagree": 0}, "mean_difference": -0.157, "mean_absolute_difference_as_percent_of_the_mean_size": 4.1, "mean_absolute_difference_in_changes_between_members_as_percent_of_their_mean_size": 3.8}}}, {"quantity": "the work of separation, in J/m²", "methods_and_checks": ["DFT at 0 K in the DFT code, on the lowest form that a search with potentials found, but for any that was set aside. r²SCAN relaxed it, and HSE06 and PBEsol are single points, scaled to their own bulk volumes. The parted faces keep the boundary's repeat, or a small multiple of it, with no larger reconstruction, and may keep part of the boundary. A larger repeat or a further search may find a weaker cut. Our energies of semiconductors' boundaries have no lab check, as we found no usable measurement in Si or Ge."], "members": [{"member": "27.8°, Σ13 (431)[-111] symmetric tilt boundary", "r²SCAN": 6.48, "HSE06": 7.2, "PBEsol": 7.17}, {"member": "38.2°, Σ7 (321)[-111] symmetric tilt boundary", "r²SCAN": 5.42, "HSE06": 6.19, "PBEsol": 6.08}], "agreement": {"margin": 0.04, "all methods": {"on_each_member's_sign": {"agree": 2, "disagree": 0}, "on_each_pair's_order": {"agree": 1, "disagree": 0}}, "HSE06 against r²SCAN": {"on_each_member's_sign": {"agree": 2, "disagree": 0}, "on_each_pair's_order": {"agree": 1, "disagree": 0}, "mean_difference": 0.745, "mean_absolute_difference_as_percent_of_the_mean_size": 12.5, "mean_absolute_difference_in_changes_between_members_as_percent_of_their_mean_size": 4.7}, "PBEsol against r²SCAN": {"on_each_member's_sign": {"agree": 2, "disagree": 0}, "on_each_pair's_order": {"agree": 1, "disagree": 0}, "mean_difference": 0.675, "mean_absolute_difference_as_percent_of_the_mean_size": 11.3, "mean_absolute_difference_in_changes_between_members_as_percent_of_their_mean_size": 2.8}}}, {"quantity": "the excess volume, in Å³/Å²", "methods_and_checks": ["DFT at 0 K in the DFT code, on the lowest form that a search with potentials found, but for any that was set aside. r²SCAN relaxed it, and HSE06 and PBEsol are single points, scaled to their own bulk volumes. The parted faces keep the boundary's repeat, or a small multiple of it, with no larger reconstruction, and may keep part of the boundary. A larger repeat or a further search may find a weaker cut. Our energies of semiconductors' boundaries have no lab check, as we found no usable measurement in Si or Ge."], "members": [{"member": "27.8°, Σ13 (431)[-111] symmetric tilt boundary", "r²SCAN": 0.08}, {"member": "38.2°, Σ7 (321)[-111] symmetric tilt boundary", "r²SCAN": 0.1}]}]}